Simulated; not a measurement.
{"reaction": "MoCp2 + Si(OH)3(Si(OH)3) → Mo(Si(OH)3)2Cp2", "site": "Si(OH)3(Si(OH)3) stands for an oxygen vacancy, which is an Si–Si bond. The surface is silica.", "fragment": "MoCp2 is a fragment of the precursor MoH2Cp2, and the cost of making it is left out.", "what": "Oxidative addition. It breaks Si–Si, and makes Mo–Si and Mo–Si.", "abbreviations": {"Cp": "cyclopentadienyl, C5H5"}, "about": "In area-selective deposition, unwanted growth often starts at a few sites or flaws of the surface that should stay bare. This is one first reaction at such a site, of a precursor, a fragment of one, an inhibitor, a co-reactant or a by-product. The second reactant is a small molecule that stands for one site of a surface, and its other groups only cap the bonds that would go on into the solid. It's free in the gas, so it lacks the solid's stiffness, crowding and neighbouring sites, and a cap that bends round and binds can set a value or a trend. Each molecule is taken as a monomer, though some dimerise, as many of Al's do. The entropies and rates are those of two free molecules, so they don't give a chance of sticking to a surface. The reaction was listed by rule, so the same pair may react faster in another way, and its molecules may never have been made. A complex may be held by a cap, and needn't be the lowest. Formulas show which atoms were joined at the start, and no multiple bonds.", "method": {"program": "PySCF 2.15.1, in Gaussian basis sets with density fitting. Elements beyond Kr have scalar-relativistic core potentials, and lighter ones no relativity.", "search": "The learned potential OrbMol-v2 searched each molecule's shapes, conformers and spins. It sought the path from random guesses with the bonds half made, and by drawing the free molecules together, and followed each saddle down on both sides. Isomers of one complex are taken to interconvert freely.", "structures": "The lowest few forms of each molecule and the lowest path's saddles were relaxed in ωB97X-D3(BJ), in def2-TZVP with def2-SVP on C and H. So were that path's intermediates, and the reactants' complex and the deepest one where the potential binds them by over 34 kJ/mol, in one whole spin. That functional also gave the harmonic vibrations (by finite differences), the dipoles, the Mayer bond orders and the Hirshfeld charges, whose free atoms are spherical, spin-restricted Hartree–Fock ones.", "energies": "Single points on those structures in def2-TZVPD, with no counterpoise correction. ωB97M-V is the main method, and each molecule has the spin that is lowest in it. Open shells are unrestricted, and so is a singlet saddle, pair's complex or molecule with a partly filled d shell, where ωB97X-D3(BJ) finds that lower. Those states were tested for stability only in that functional, from which the others start. The d⁰ molecules of Cr, Ru and Os were tested too, unless a doubt says otherwise, but are taken as open shells only where all four functionals prefer that by 8 kJ/mol or more, since exact exchange favours it. Other singlet molecules are restricted and untested. r²SCAN has no exact exchange, and usually puts barriers too low. Spin–orbit coupling is left out, but for the levels of free O, OH and halogen atoms, which are from separate first-order PBE0 runs in our DFT code.", "thermal_terms": "Ideal gases at 1 bar, of rigid rotors with unscaled harmonic vibrations, each in one conformer. The entropy of modes under about 100 cm⁻¹ is damped by Grimme's formula. All the methods share these terms.", "rates": "Transition-state theory from the free reactants over each saddle, with Eckart's tunnelling. That is in series with their meeting, as hard spheres 5 Å across, and with the products' parting, by detailed balance with such a meeting (or for a single product, with its falling apart at kT/h). They're forward rates, in the limit of high pressure, with any complex in a steady state. An error of 10 kJ/mol changes one eightfold at 300 °C. The shared entropies' error can be tenfold too, and isn't in the spread."}, "known_errors": ["Against measurements on small molecules, ωB97M-V missed three of our five marks. Its reaction enthalpies are off by 7 kJ/mol on average (8%) in 27 cases with no transition metal, which passed, and by 20 (24%) in 14 with one, which missed. Its 16 rates of abstraction are off threefold on average, which passed. Its 12 other rates are off twentyfold, and their changes between like cases by 106%, which missed. The worst are its only two of transition metals: Ti(NMe2)4 with NH3 is ten million times too slow, for no known reason, and Fe(CO)4 with H2, which changes spin, 20,000 times too fast. Its 20 activation energies are off by 7 kJ/mol (42%), which missed. In that order CCSD(T), which lacks that Ti case, is off by 6%, 16%, elevenfold, eightfold and 21%. Four more cases have no calculated rate. Nearly all the rates are of silanes and germanes, and none is of Mo, W, Ru, Rh or Ir, nor of an exchange between centres, a silylation, an addition to an oxo or a transfer of O.", "In 47 random cases with a rate, most of them small, a separate search from other random starts gave one over ten times higher in 1 (2%), by 300,000 times, and over ten times lower in 2.", "DFT refines only the potential's lowest saddle for a stage, unless that fails. ", "No site's model was checked against a measurement on a surface. So a small difference between two sites may be chance."], "molecules": {"MoCp2": {"spin": "triplet", "other_spins_over_it_kJ_mol": {"singlet, as one determinant that mixes spins (⟨S²⟩ is 0.99 in ωB97M-V), so the pure spin's gap can be twice this": {"ωB97M-V": 22.6, "PBE0-D3(BJ)": 22.7, "r²SCAN-D4": 25.3}}, "charges_e": ["Mo +0.36"], "dipole_D": 0.05, "symmetry_number": 10}, "Si(OH)3(Si(OH)3)": {"spin": "singlet", "reacting_bonds": ["Si–Si 2.32 Å, order 0.88"], "charges_e": ["Si +0.42"], "dipole_D": 0.12, "symmetry_number": 2}, "Mo(Si(OH)3)2Cp2": {"spin": "singlet", "reacting_bonds": ["Mo–Si 2.46 Å, order 0.90"], "charges_e": ["Mo +0.30"], "dipole_D": 2.62, "symmetry_number": 2}}, "the_parted_bond_in_the_product": "Si–Si 3.11 Å, order 0.03", "reaction_enthalpy_at_298_K_kJ_mol": {"ωB97M-V": -222.7, "PW6B95-D3(BJ)": -234.3, "PBE0-D3(BJ)": -218.4, "r²SCAN-D4": -211.4, "range": "22.9 kJ/mol, 10% of their mean size", "signs": "agree"}, "of_which_zero_point_kJ_mol": 22.2, "reaction_entropy_at_298_K_J_mol_K": -244.2, "ωB97M-V_reaction_free_energy_at_1_bar_kJ_mol": {"100 °C": -132.0, "200 °C": -108.3, "300 °C": -84.7, "400 °C": -61.3}, "paths": [{"whole_spin": "singlet", "tries": 280, "path": "The lowest found, which DFT didn't confirm whole, so it has no rate. A lower one may exist.", "stages": [{"no_saddle_in_DFT": "The potential has one between the reactants' complex and the product. Its run crashed, or ran out of time or memory."}]}, {"whole_spin": "triplet", "tries": 560, "path": "The lowest found. A lower one may exist.", "stages": [{"saddle_between": "an intermediate with both the old and the new bonds and the product, by descents in DFT", "imaginary_mode_cm-1": "185i", "enthalpy_over_the_free_reactants_at_298_K_kJ_mol": {"signs": "agree"}, "of_which_zero_point_kJ_mol": 11.2, "entropy_at_298_K_J_mol_K": -209.8, "parting": ["Si–Si 2.63 Å, order 0.39"], "forming": ["Mo–Si 2.69 Å, order 0.61", "Mo–Si 2.62 Å, order 0.72"], "charge_on_the_first_reactants_atoms_e": 0.38, "spin_on_them": 1.71, "structure_Å": "Mo 0.00 0.00 0.00; C 0.38 1.90 -1.32; H 0.50 1.78 -2.39; C -0.86 2.04 -0.63; H -1.85 2.06 -1.08; C -0.57 2.10 0.77; H -1.31 2.22 1.56; C 0.85 2.07 0.93; H 1.40 2.19 1.85; C 1.43 1.95 -0.36; H 2.49 1.91 -0.59; C -2.03 -0.93 -0.39; H -2.90 -0.30 -0.58; C -1.60 -1.38 0.89; H -2.07 -1.15 1.85; C -0.44 -2.19 0.71; H 0.09 -2.74 1.48; C -0.14 -2.23 -0.69; H 0.65 -2.81 -1.16; C -1.12 -1.44 -1.36; H -1.15 -1.25 -2.43; O 2.85 -2.47 -0.53; H 2.92 -2.76 0.39; Si 2.45 -0.87 -0.68; O 3.83 0.06 -0.56; H 4.06 0.26 0.36; O 2.07 -0.70 -2.29; H 2.85 -0.72 -2.87; Si 1.76 -0.59 1.84; O 2.30 -2.15 2.18; H 2.14 -2.43 3.09; O 3.07 0.44 2.13; H 3.37 0.43 3.04; O 0.80 -0.41 3.22; H 0.23 0.37 3.21"}], "lowest_complexes_found": [{"what": "the reactants' complex", "enthalpy_over_the_free_reactants_at_298_K_kJ_mol": {"ωB97M-V": -42.7, "PW6B95-D3(BJ)": -42.7, "PBE0-D3(BJ)": -47.3, "r²SCAN-D4": -46.6, "range": "4.6 kJ/mol, 10% of their mean size", "signs": "agree"}, "entropy_at_298_K_J_mol_K": -178.3, "parting": ["Si–Si 2.33 Å, order 0.87"], "forming": ["Mo–Si 4.46 Å, order 0.00", "Mo–Si 4.46 Å, order 0.00"], "charge_on_the_first_reactants_atoms_e": 0.11, "spin_on_them": 1.93}]}], "rates": {"whole_spin": "triplet", "caution": "The singlet path has no rate, and may lie lower, so the real rate may be far higher than the one given.", "°C": [100, 200, 300, 400], "log10_rate_constant_cm3_per_molecule_and_s": {"ωB97M-V": [-20.2, -19.3, -18.7, -18.2], "PW6B95-D3(BJ)": [-17.7, -17.3, -17.1, -16.8], "PBE0-D3(BJ)": [-18.4, -17.9, -17.6, -17.3], "r²SCAN-D4": [-18.1, -17.7, -17.4, -17.1], "range": [2.5, 2.0, 1.6, 1.4]}, "ωB97M-V_log10_chance_per_collision": [-10.5, -9.7, -9.1, -8.7], "ωB97M-V_limited_at_300_°C_by": "a saddle", "ωB97M-V_tunnelling_factor_at_the_highest_saddle": [1.0, 1.0, 1.0, 1.0]}, "doubts": ["The singlet path has no rate, and may lie lower, so the real rate may be far higher than the one given.", "Some of these results are doubtful; see the notes after them."], "notes_on_the_results": {"doubts": ["In DFT the triplet path stops at an intermediate, and the rest of the way wasn't followed, so a higher saddle may have been missed.", "The rate is the triplet path's, which the products in their lowest spins can reach only by a change of spin. That crossing wasn't calculated, and can make it far slower, unless they can first form in that spin at little cost."]}, "run_times": ["search over shapes, conformers and spins, with the learned potential OrbMol-v2, 2 runs (14 to 21 atoms): 56 to 271 s each on 4 vCPUs (AMD EPYC).", "ωB97X-D3(BJ) relaxations and vibrations, and single points in four functionals, in PySCF, 2 runs (14 to 21 atoms): 511 to 5,452 s each on 8 vCPUs (AMD EPYC).", "search over shapes, conformers and spins, with the learned potential OrbMol-v2 (35 atoms): 286 s on 16 vCPUs (Intel Xeon).", "ωB97X-D3(BJ) relaxations and vibrations, and single points in four functionals, in PySCF (35 atoms): 11,382 s on 32 vCPUs (AMD EPYC).", "search for a reaction's path, with the learned potential OrbMol-v2, 3 runs (35 atoms): 6,020 to 8,714 s each on 16 vCPUs (AMD EPYC).", "a saddle search in PySCF, with no result as it passed its time limit, 2 runs: 60,004 s each on 32 vCPUs (AMD EPYC).", "a saddle search in PySCF, with no result as it passed its time limit: 60,004 s on 60 vCPUs (Intel Xeon).", "ωB97X-D3(BJ) saddle search and vibrations, and single points in four functionals, in PySCF (35 atoms): 55,667 s on 60 vCPUs (AMD EPYC).", "ωB97X-D3(BJ) relaxation of a complex, its vibrations, and single points in four functionals, in PySCF (35 atoms): 17,015 s on 32 vCPUs (Intel Xeon)."]}